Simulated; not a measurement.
{"formula": "FrSn5Cl11", "space_group": "C2/m", "property": "orbital make-up of the electronic states", "method": {"name": "r²SCAN+rVV10, with Löwdin's projections of the states", "program": "our DFT code", "known_error": "In our tests on 61 crystals, our DFT code and VASP agreed within 0.05 eV on a centre and 1 point on a share nine times in ten, but another choice of orbitals often changes a share by 10 to 60% of itself, and typically moves a centre by 0.1 eV, or by 0.3 for an early metal's d and 0.7 for a metal's p."}, "notes": ["Our DFT code projects the states on free atoms' orbitals, made orthogonal by Löwdin's method, and our own script averages over energy, so counts and shares are approximate.", "A shell's centre is the mean energy of the middle 80% of its filled states, over all its element's atoms, and its marks are the means around their 10% and 90% points. Its count includes its share of the bonds, so a formally empty shell has one too.", "Energies are from the valence-band top, and states are counted down to −17 eV. A shell may have gaps between its marks, so its centre is a mean and needn't be a level. Weight in a distant band can pull a mark far out, and the centre too.", "The shares of the highest filled and the lowest empty state are means over any states that are degenerate with them. Those within 0.3 eV can differ, since a flatter band nearby can outweigh that state.", "The rest of the states lies in shells that aren't named, such as most elements' outer s, or in no orbital, as between the atoms. Most metals' empty p shells aren't projected on, so their neighbours' counts and shares take in part of that weight.", "These states are calculated without spin–orbit coupling, which would split Sn 5p.", "The remaining notes are on the crystal's structure and ground state.", "Nearly all the compounds of Fr from which the hull is built are copies of like elements' compounds, so a missing competing phase is likelier than usual.", "The gap of a halide in r²SCAN+rVV10 is typically 25 to 35% too narrow, by our tests."], "values": {"filled_shells": {"Sn 5s": {"electrons_per_atom": 1.9, "centre_eV": -4.69, "lower_mark_eV": -7.7, "upper_mark_eV": -0.4}, "Sn 5p": {"electrons_per_atom": 1.4, "centre_eV": null, "lower_mark_eV": null, "upper_mark_eV": -1.9}, "Cl 3p": {"electrons_per_atom": 5.5, "centre_eV": -2.65, "lower_mark_eV": -4.7, "upper_mark_eV": -1.1}}, "shares_within_0.3_eV_of_the_valence_band_top_percent": {"Cl 3p": 63, "Sn 5s": 33, "Sn 5p": 3, "the rest": 1}, "shares_within_0.3_eV_of_the_conduction_band_bottom_percent": {"Sn 5p": 74, "Cl 3p": 11, "Sn 5s": 3, "the rest": 12}, "shares_of_the_highest_filled_state_percent": {"Cl 3p": 63, "Sn 5s": 33, "Sn 5p": 3, "the rest": 1}, "shares_of_the_lowest_empty_state_percent": {"Sn 5p": 70, "Cl 3p": 10, "Sn 5s": 5, "the rest": 16}}, "structure": {"cell": {"a": 11.657, "b": 12.997, "c": 7.095, "beta": 109.25}, "sites": [["Fr", "2a", 0, 0, 0], ["Sn", "2b", 0, 0.5, 0], ["Sn", "8j", 0.1917, 0.1738, 0.7056], ["Cl", "2c", 0, 0, 0.5], ["Cl", "4i", 0.3126, 0, 0.6209], ["Cl", "8j", 0.1123, 0.2338, 0.3015], ["Cl", "8j", 0.1697, 0.3697, 0.8989]], "relaxed_in": "r²SCAN+rVV10", "starting_structure": "a guess, made by putting other elements into another crystal's structure, with its cell estimated from like compounds, by learned potentials and a fit to DFT's volumes"}, "ground_state": {"method": "r²SCAN+rVV10", "program": "our DFT code", "energy_above_hull_meV_per_atom": 61, "magnetic_order": "none"}, "notes_on_the_results": {"notes": ["Part of Sn 5p lies far down, among the s bands, which pull its lower mark down to −15.1 eV, and can pull its centre too, which comes out at −5.05 eV, so neither is given as a value."]}, "run_times": {"this_property": ["Our DFT code, r²SCAN+rVV10 single point with density of states (17 atoms, 36 k-points, 441-point k-mesh for the density of states): 91 s on 16 vCPUs (Intel Xeon)."]}}